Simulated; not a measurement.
{"property": "local vibrational modes of a defect", "host": "wurtzite AlN", "formula": "AlN", "defect": "Be on a site of Al", "symbol": "Be_Al", "charge": "0", "space_group_of_the_host": "P6_3mc", "series": ["Local modes of an atom on a site of Al in wurtzite AlN", "Local modes of Be_Al in wurtzite AlN, by charge", "Local modes of Be_Al(0) across hosts"], "method": "Every value is calculated by DFT, and not measured, in the plane-wave PAW program VASP 6.6.1, and is in the meta-GGA r²SCAN unless it's under another method's name. The cell has 72 sites, on the lattice of r²SCAN in our DFT code, with one mean-value k-point, a cutoff of 500 eV and the PAW files Al, Be and N_GW_new. Each run began with a rough one in PBEsol. The form and spin that it starts from were the lowest at this charge in HSE06, in a search of many sites, shapes and spins in our DFT code, on an earlier build, in which this charge is stable for some Fermi levels. That leaves out states whose carrier spreads into the host's bands. Such a search misses a lower form in about 4% of cases. r²SCAN relaxed that start, and moved the light atom (Be#1) by ±0.02 Å along three axes. The other force constants began as the perfect supercell's in r²SCAN, with guessed springs for new bonds. Those that a local mode needs were then calculated, by further moves along it, until at least 95% of it lay along calculated moves. That analysis is by our own code. To compare methods, the screened hybrid HSE06 and the GGAs PBEsol and RPBE were each set to relax the defect in that cell, and to move one light atom there along its stiffest axis. All keep that one lattice. Each method's own would change its values. There is no dispersion term, spin–orbit coupling, temperature or zero-point expansion of the lattice.", "lab_check": "For modes of heavier atoms, r²SCAN passed a check against 45 measured lines in semiconductors, with none in an oxide. It found no mode for one. Its harmonic values of the rest were 2.0% off on average and 9% at worst, and its changes between defects in one host were 8% off, with the right sign in 269 of the 270 that were over 3%. HSE06 was about 2% off, and PBEsol and RPBE 3 to 4% too low. Over both H and heavier atoms, 45 isotope shifts were 4.6% off. Most of the measured lines were read in abstracts, reviews and tables, and no mode in a gap of the host's bands was among them.", "known_error": "In 95 defects in oxides, nitrides and other crystals with wide gaps, a cell of about twice this size changed local modes by 0.5% on average and 2.6% at most, but for one that relaxed otherwise. A 2×2×2 k-mesh changed those of about 120 defects by 0.2% on average and 3% at most. Harder PAW files at 950 eV changed 115 defects' modes by 0.5% on average and 7% at most. Moving every atom changed three defects' by at most 0.2%. A mode near a band's edge can count as local in one cell and not in another, and one can be missed if it's weakly localised, above all in a gap, or if it lies mostly on a displaced neighbour. Under 1,000 cm⁻¹ HSE06's values, which come from its forces, are now and then rough. ", "definitions": "A local mode here lies outside the perfect crystal's phonon bands (over 1% above their top, or in a gap and 2.5% clear of them), and has at least 30% of its kinetic energy on the light atoms and their neighbours. The defect's other atoms may have modes of their own, which are given apart, and only where they were calculated and lie over 2% above the bands. The point group is that of the atoms within about 3 Å of the defect, to 0.05 Å. Modes that it makes degenerate are given as one, at their mean, since the cell's shape and its k-points can split them, and can lower the point group too. Wavenumbers are harmonic unless they're called anharmonic, and are for each element's commonest isotope. Whether a mode shows in infrared absorption or Raman scattering isn't calculated. A light atom's force constants and own wavenumbers are with every other atom held, along its three principal axes, and aren't lines of a spectrum. Its quartiles are those of the wavenumbers among which its kinetic energy along that axis is shared once all atoms move. Inside the host's bands these are rough, since they rest mostly on the perfect crystal's force constants, and are no sharp lines. A small v is a vacancy.", "structure_in_r²SCAN": {"shape": "One Be lies 0.40 Å from a 4-fold site of Al, with 3 N at 1.72 to 1.73 Å.", "point_group": "C3v", "atoms_Å": {"Be#1": "0.000 0.000 0.000", "N#2": "0.000 -1.715 -0.179", "N#3": "-1.485 0.859 -0.179", "N#4": "1.485 0.859 -0.179", "N#5": "-0.001 -0.001 2.539"}, "largest_force_left_eV/Å": 0.008}, "electrons_in_r²SCAN": {"net_spin_μB": 1, "moments_in_the_atoms'_spheres_μB": {"N#5": 0.53}, "least_gap_within_one_spin_at_the_k_point_eV": 1.29, "energies_of_other_net_spins_above_it_unrelaxed_eV": {"3 μB": 5.95}}, "top_of_the_host's_phonon_bands_in_r²SCAN": "898 cm⁻¹, from the force constants of a perfect cell of 160 sites. Those lack the long-range field of the longest longitudinal optical waves, which may lie higher, or in a gap. Without that field a gap among the optical bands can also close, and a mode in it then isn't listed.", "local_modes": "In r²SCAN none was found about Be#1, whose motion is shared among the host's own modes, or only weakly localised.", "light_atoms_in_r²SCAN": [{"atom": "Be#1", "neighbours_Å": {"N#2": 1.725, "N#3": 1.725, "N#4": 1.725}, "principal_axes": [{"axis": "0.68 -0.74 0.00", "force_constant_eV/Å²": 13.3, "own_wavenumber_cm⁻¹": 634, "quartiles_cm⁻¹": [560, 640, 700]}, {"axis": "-0.74 -0.68 0.00", "force_constant_eV/Å²": 13.3, "own_wavenumber_cm⁻¹": 633, "quartiles_cm⁻¹": [520, 650, 710]}, {"axis": "0.00 0.00 1.00", "force_constant_eV/Å²": 6.93, "own_wavenumber_cm⁻¹": 457, "quartiles_cm⁻¹": [360, 430, 480]}]}], "own_wavenumber_of_Be#1_along_its_stiffest_axis": {"by_method_cm⁻¹": {"r²SCAN": 634, "HSE06": 655, "PBEsol": 624, "RPBE": 638}, "methods'_range_as_%_of_their_mean": 4.9}, "bonds_by_method_Å": {"mean from Be#1 to N#2, N#3 and N#4": {"r²SCAN": 1.725, "HSE06": 1.72, "PBEsol": 1.728, "RPBE": 1.723}}, "host_crystal": {"primitive_cell_Å": ["3.1071 0.0000 0.0000", "-1.5536 2.6908 0.0000", "0.0000 0.0000 4.9789"], "supercell_matrices": {"72 sites": [[-3, -1, -1], [3, 1, -1], [0, -3, 1]]}}, "run_times": ["r²SCAN relaxation, force constants and local modes, in VASP, in the small cell (72 atoms): 2,163 s on 16 vCPUs (AMD EPYC).", "HSE06 relaxation and displacements, in VASP, in the small cell (72 atoms): 616 s on 32 vCPUs (Intel Xeon).", "PBEsol relaxation and displacements, in VASP, in the small cell (72 atoms): 163 s on 16 vCPUs (Intel Xeon).", "RPBE relaxation and displacements, in VASP, in the small cell (72 atoms): 352 s on 16 vCPUs (AMD EPYC).", "r²SCAN single point at another spin, in VASP, in the small cell (72 atoms): 121 s on 16 vCPUs (Intel Xeon)."]}